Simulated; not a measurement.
{"material": "I4/mcm Mo₂B(001) on P4/nmm WO₃(001)", "family": "metals on semiconductors and insulators", "design": {"substrate": "WO3", "film": "Mo2B", "fit": 1}, "method": "One abrupt interface between two stoichiometric slabs in vacuum, at 0 K, with the film strained to the substrate. Indices are on the axes of each space group's standard setting. Each crystal was relaxed beforehand in r²SCAN+rVV10 in VASP. The learned potential PET-MAD ranked its faces and endings, and with D3 chose the arrangement, and but for magnetic metals and some other magnets set the film's thinning and inner displacements and each slab's far face, which DFT holds as they are. r²SCAN+rVV10 in our DFT code (PAW, 480 eV, dipole correction) relaxed up to 6 Å on each side of the interface, and the same atoms of each slab alone, for up to three pairs of endings. The values are those of the pair with the highest work of separation less the cost of its two cuts, which is the potential's less what the bare slabs gain in DFT. Band edges are those of the unstrained bulk crystals in HSE06, plus any spin–orbit shift from r²SCAN in VASP, lined up by the atoms' potentials in each slab's middle, and followed to the interface along any field there.", "check_against_measurements": {"summary": "The barriers were compared with published measurements on 249 pairs, whatever face was measured and with a pair's two barriers related by its measured gap, and were 0.45 eV off for electrons and 0.53 for holes (root mean square), with the largest misses on wide gaps. Their differences between two substrates under one metal beat predicting none, though for electrons only narrowly without the gaps of over 5 eV, but those between two metals on one substrate didn't: they were 0.44 eV off against 0.38, though 70% of those measured at 0.2 eV or more had the right sign. The works were compared with those of 62 pairs, mostly from liquid drops on ceramics or glass and then raised by 28% (the median by which the solid metals' calculated surface energies exceed their liquids' measured surface tensions), and were 0.76 J/m² too high on average, most of all on nitrides, SiC and diamond, and their differences were worse than predicting none (1.04 against 0.54 J/m²). The dipole is unchecked. Where two metals' barriers were calculated to differ by 0.65 eV or more, the measured difference was typically a third of that, so a ranking of metals is the calculation's, and may not hold in real contacts. The 25 electron barriers that were calculated at 0.6 eV or less, with 1.5 eV or more for holes, were 0.5 eV too low on average. About a fifth of the library was added after this comparison: most of its magnets, ordered alloys and semimetals, every crystal of over 24 atoms, and those with Pr, Nd or a noble gas. Eleven electron barriers with those metals, seven of them Cr's, were then 0.77 eV off, or 0.43 without Cr on BN, which was 2.2 eV too low. Three more were stopped unfinished.", "properties": {"electron barrier": {"bar": "missed, with an error in a change of substrate of 0.63 eV, against a bar of 0.40 and 1.31 for predicting no change", "least_change_taken_as_resolved": "0.65 eV"}, "hole barrier": {"bar": "missed, with an error in a change of substrate of 0.80 eV, against a bar of 0.40 and 1.71 for predicting no change", "least_change_taken_as_resolved": "0.8 eV"}}, "failed": {"a barrier's change between two metals on one substrate": "an error of 0.44 eV, against a bar of 0.40 and 0.38 for predicting no change", "work of separation": "an error in a change of 1.04 J/m², against a bar of 0.45 and 0.54 for predicting no change"}}, "known_limit": "Against measurements of liquid metals on crystals with a gap, this method's works of separation did worse than predicting no change. They are those of ideal, clean faces, and can be many times the measured ones, above all on diamond, SiC and nitrides.", "warnings": ["Nothing tests how far the two crystals would react in time, or whether this interface could be grown. Other faces, endings or oxygen contents can give very different values."], "caution": "Some of these results are doubtful; see the notes after them.", "substrate": {"formula": "WO3", "space_group": "P4/nmm", "lattice_lengths_A": [5.302, 5.302, 3.92], "face": "(001)", "cells_in_the_ending": 1, "outer_planes_before_relaxing": "O, WO₄ at 2.0 Å, W at 2.3 Å (the cut goes through a plane of O₂, and leaves it partly filled, with O)", "on_the_relaxed_bare_face": "each element's outermost atom lies at a depth of 0.0 Å for O and 1.7 Å for W", "hse06_gap_eV": 1.66, "r2scan_rvv10_gap_without_spin_orbit_coupling_eV": 0.94, "spin_orbit_coupling_included": true, "bare_ionisation_energy_eV": 8.54, "bare_electron_affinity_eV": 6.88}, "film": {"formula": "Mo2B", "space_group": "I4/mcm", "lattice_lengths_A": [5.533, 5.533, 4.753], "face": "(001)", "cells_in_the_ending": 1, "outer_planes_before_relaxing": "Mo₄, B₂ at 1.2 Å, Mo₄ at 2.4 Å", "on_the_relaxed_bare_face": "each element's outermost atom lies at a depth of 0.0 Å for Mo and 1.0 Å for B", "note": "The lattice lengths are the unstrained crystal's, and the bare levels the strained film's.", "bare_work_function_eV": 5.2}, "fit": "1 cell of Mo₂B(001) on 1 of WO₃(001), with [100] along [100], in 28.1 Å² and 78 atoms; the film is strained by −4.2% and −4.2% in the plane and +3.5% along its normal", "values": {"electron_barrier_eV": -0.84, "hole_barrier_eV": 2.5, "work_of_separation_J_per_m2": 2.01, "shortest_distance_across_A": 2.02, "interface_dipole_eV": -0.84}, "standard_errors": {"work_of_separation_J_per_m2": 0.13, "electron_barrier_eV": 0.84, "hole_barrier_eV": 0.84, "interface_dipole_eV": 0.84, "shortest_distance_across_A": 0.1}, "definitions": {"electron_barrier_eV": "The substrate's conduction edge less the Fermi level.", "hole_barrier_eV": "The Fermi level less the substrate's valence edge.", "work_of_separation_J_per_m2": "The energy to part the interface into two relaxed slabs, with the film still strained.", "shortest_distance_across_A": "The shortest distance between an atom of the substrate and one of the film.", "interface_dipole_eV": "How far joining raises the film's levels against the substrate's, from where a common vacuum level puts them.", "standard_errors": "Rough allowances for tied endings, a field in a slab, charge in r²SCAN's bands or a semimetal's gap on the k-mesh. They aren't statistical, and leave out the method's own error."}, "search": ["the learned potential PET-MAD, with D3's dispersion, relaxed 30 placings of 3 pairs of endings, and has a work of separation of 2.07 J/m² for this one", "WO₃ ends, before relaxing and in one cell of its face, in O, WO₄ at 2.0 Å, W at 2.3 Å (the cut goes through a plane of O₂, and leaves it partly filled, with O)", "Mo₂B ends, before relaxing and in one cell of its face, in Mo₄, B₂ at 1.2 Å, Mo₄ at 2.4 Å"], "other_endings": ["in the same DFT with Mo₂B ending in B, Mo₄ at 1.2 Å, B₂ at 2.4 Å (the cut goes through a plane of B₂, and leaves it partly filled, with B), which ranks 0.05 J/m² behind: electron barrier −0.93 eV, hole barrier 2.59 eV, dipole −0.83 eV and work of separation 1.76 J/m², with a bare work function of 5.12 eV for Mo₂B and Mo–O nearest across (its joined cell's furthest atom, of W, moved 0.37 Å; less sure, for charge in r²SCAN's own bands and a negative barrier)", "in the same DFT with Mo₂B ending in B₂, Mo₄ at 1.2 Å, B₂ at 2.4 Å, which ranks 0.87 J/m² behind: electron barrier −0.96 eV, hole barrier 2.62 eV, dipole −0.79 eV and work of separation 1.18 J/m², with a bare work function of 5.13 eV for Mo₂B and B–O nearest across (its joined cell's furthest atom, of B, moved 0.56 Å; less sure, for charge in r²SCAN's own bands and a negative barrier)", "another pair of endings ties with the first, in this ranking or in the potential's alone, so its values could have come first"], "bonding": "shortest distance across 2.02 Å (Mo–O, the film's atom first); contacts within 1.17 times their covalent radii and 0.7 Å of both atoms' shortest: Mo–O 17.8 per nm² at 2.02–2.25 Å", "structure": {"cell_A": [[5.302, 0.0, 0.0], [0.0, 5.302, 0.0], [0.0, 0.0, 50.4]], "symbols": "O W O O O O W O O W O O O O W O O W O O O O W O O W O O O O W O O W O O O O W O O W O O O O W O B B Mo Mo Mo Mo B B Mo Mo Mo Mo B B Mo Mo Mo Mo B B Mo Mo Mo Mo B B Mo Mo Mo Mo", "substrate_atoms": 48, "positions_from_the_learned_potential_A": [[5.3, 2.65, 7.64], [0.01, 2.65, 9.32], [3.95, 1.3, 9.6], [1.35, 1.3, 9.6], [1.35, 4.01, 9.59], [3.94, 4.0, 9.59], [2.66, 0.0, 10.01], [5.3, 2.66, 11.64], [2.65, 5.3, 11.73], [0.0, 2.65, 13.4], [3.98, 1.33, 13.66], [1.33, 1.33, 13.66], [1.33, 3.98, 13.66], [3.98, 3.98, 13.66], [2.65, 0.0, 13.91], [0.0, 2.65, 15.57], [2.65, 0.0, 15.67], [0.0, 2.65, 17.32], [3.98, 1.33, 17.58], [1.33, 1.33, 17.58], [1.33, 3.98, 17.58], [3.98, 3.98, 17.58], [2.65, 0.0, 17.83], [0.0, 2.65, 19.49], [2.65, 0.0, 19.59], [0.0, 2.65, 21.24], [3.98, 1.33, 21.5], [1.33, 1.33, 21.5], [1.33, 3.98, 21.5], [3.98, 3.98, 21.5], [2.65, 0.0, 21.75], [0.0, 2.65, 23.41], [2.65, 0.0, 23.51], [0.0, 2.65, 25.16], [3.98, 1.33, 25.42], [1.33, 1.33, 25.42], [1.33, 3.98, 25.42], [3.98, 3.98, 25.42], [2.64, 5.28, 25.46], [0.12, 3.07, 27.46], [2.57, 5.07, 27.41], [5.28, 2.66, 29.14], [4.02, 1.3, 28.87], [1.32, 1.34, 29.26], [1.25, 3.99, 30.01], [3.88, 3.91, 29.78], [2.66, 0.03, 29.19], [3.13, 0.71, 31.03], [2.59, 2.65, 42.75], [5.24, 0.0, 42.76], [0.83, 3.56, 41.95], [4.34, 1.74, 41.95], [1.67, 0.9, 41.95], [3.5, 4.4, 41.96], [5.24, 0.0, 40.72], [2.59, 2.65, 40.84], [3.47, 0.95, 39.52], [1.7, 4.36, 39.52], [4.29, 3.54, 39.52], [0.88, 1.77, 39.52], [2.58, 2.65, 38.12], [5.24, 0.0, 38.43], [0.79, 3.6, 37.05], [4.38, 1.72, 37.06], [1.65, 0.85, 37.07], [3.52, 4.45, 37.06], [5.24, 0.0, 35.69], [2.59, 2.66, 35.97], [3.46, 0.94, 34.61], [1.7, 4.37, 34.57], [4.3, 3.52, 34.6], [0.86, 1.8, 34.64], [2.58, 2.69, 33.26], [5.21, 5.26, 33.45], [0.85, 3.58, 32.06], [4.39, 1.71, 32.26], [1.56, 0.95, 32.29], [3.65, 4.31, 32.11]], "relaxed_positions_A": [[5.3, 2.65, 7.64], [0.01, 2.65, 9.32], [3.95, 1.3, 9.6], [1.35, 1.3, 9.6], [1.35, 4.01, 9.59], [3.94, 4.0, 9.59], [2.66, 0.0, 10.01], [5.3, 2.66, 11.64], [2.65, 5.3, 11.73], [0.0, 2.65, 13.4], [3.98, 1.33, 13.66], [1.33, 1.33, 13.66], [1.33, 3.98, 13.66], [3.98, 3.98, 13.66], [2.65, 0.0, 13.91], [0.0, 2.65, 15.57], [2.65, 0.0, 15.67], [0.0, 2.65, 17.32], [3.98, 1.33, 17.58], [1.33, 1.33, 17.58], [1.33, 3.98, 17.58], [3.98, 3.98, 17.58], [2.65, 0.0, 17.83], [0.0, 2.65, 19.49], [2.65, 0.0, 19.59], [0.0, 2.65, 21.24], [3.98, 1.33, 21.5], [1.33, 1.33, 21.5], [1.33, 3.98, 21.5], [3.98, 3.98, 21.5], [2.65, 0.0, 21.75], [0.0, 2.65, 23.41], [2.65, 0.0, 23.51], [0.0, 2.65, 25.16], [3.98, 1.33, 25.42], [1.33, 1.33, 25.42], [1.33, 3.98, 25.42], [3.98, 3.98, 25.42], [2.64, 5.28, 25.58], [0.17, 3.04, 27.33], [2.51, 5.07, 27.46], [5.18, 2.7, 28.99], [3.76, 1.57, 28.67], [1.08, 1.28, 29.29], [1.37, 3.85, 29.77], [4.08, 4.16, 29.7], [2.59, 0.14, 29.31], [3.42, 1.02, 30.88], [2.9, 2.88, 42.69], [5.55, 0.23, 42.71], [1.15, 3.79, 41.9], [4.65, 1.97, 41.9], [1.99, 1.13, 41.9], [3.81, 4.63, 41.9], [5.55, 0.23, 40.67], [2.9, 2.88, 40.78], [3.78, 1.17, 39.47], [2.02, 4.58, 39.47], [4.61, 3.76, 39.47], [1.19, 2.0, 39.47], [2.9, 2.88, 38.07], [5.55, 0.23, 38.37], [1.12, 3.82, 36.97], [4.69, 1.94, 37.0], [1.97, 1.09, 37.01], [3.83, 4.66, 36.99], [5.56, 0.22, 35.65], [2.91, 2.88, 35.87], [3.77, 1.15, 34.53], [2.01, 4.6, 34.46], [4.61, 3.74, 34.51], [1.17, 2.01, 34.56], [2.87, 2.97, 33.1], [5.53, 5.41, 33.31], [1.16, 3.73, 31.81], [4.67, 1.9, 32.22], [1.91, 1.09, 32.24], [3.99, 4.6, 31.9]], "largest_force_eV_per_A": 0.076}, "notes_on_the_results": {"warnings": ["Alone, the slab of WO₃ carries a field, by which its bare levels were moved 0.13 eV.", "WO₃'s bare levels, and so the dipole, are those of its partly filled plane, and may be far from a real surface's. So may the line-up, where the crystals hardly bond.", "The Fermi level has reached r²SCAN's own conduction band, whose carriers hold it back, so the barriers are less sure. The edges are read just behind the relaxed atoms.", "A negative barrier's size isn't reliable, since the edges were corrected after the charge had settled, and the k-mesh misses the band's extremum. It means that there is little or no barrier, and that the other is about the gap.", "The joined cell has rearranged, moving an atom of O in WO₃ by 1.4 Å, and another search could end elsewhere."]}, "run_times": ["structure search with the learned potential PET-MAD and D3 (78 atoms): 189 s on 16 vCPUs (Intel Xeon).", "r²SCAN+rVV10 potentials and edges of a bulk crystal in our DFT code (8 atoms): 8 s on 16 vCPUs (Intel Xeon).", "HSE06 band edges of a bulk crystal in our DFT code (8 atoms): 5 s on 16 vCPUs (AMD EPYC).", "r²SCAN+rVV10 relaxation of a slab in our DFT code, 7 runs (30 to 78 atoms): 40 to 774 s each on 16 vCPUs (AMD EPYC).", "r²SCAN+rVV10 single point of a slab in our DFT code, 7 runs (30 to 78 atoms): 24 to 149 s each on 16 vCPUs (AMD EPYC, Intel Xeon)."]}